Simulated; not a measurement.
{"series": "W clusters on α-cristobalite SiO₂(101) with 4.9 Si–CH₃ per nm²", "what_changes": "the number of atoms", "about": "These values are gathered from the members' own records, and the series may have further members that aren't given here. A pair of members is compared in the methods that have both. The methods disagree on it if two put it in opposite orders, each by more than any stated margin, and it's otherwise too close to tell if one is within that margin. Signs are counted likewise. A percentage is null where the mean size is within the margin. Agreement between methods doesn't show that they're right.", "quantities": [{"quantity": "heaped less flat, for the whole cluster (positive if flat is lower), in eV", "methods_and_checks": ["Slab DFT in our DFT code, on the lowest flat and heaped clusters that a search with learned potentials and DFT found. Each semilocal method relaxed those, and any hybrid's or VASP's values are single points. A positive binding is a gain. One that breaks or much stretches a bond of the slab counts as reacted, and is used only where no other was found, or where most clusters react. A cluster is heaped if an atom sits on top of others, or stands over 1.2 Å above one and clearly further from the slab, so an upright one counts. Any other is called flat, and can be tilted, puckered or even three-dimensional. Either may be a saddle. This method missed our own marks against measurements. In r²SCAN+rVV10, dimers' binding on metals had a median error of 47% (0.09 eV; always guessing the measured median gives 34%), too strong in 6 of 14, with the right sign in 10 of 11 changes over 0.1 eV. Lone atoms' binding, nearly all on metals, had a median error of 26% (0.53 eV; always guessing the measured median gives 15%), too strong in 21 of 26, with the right sign in 48 of 62 changes over 0.1 eV. Whether the flat cluster of six is the lower gave the observed wetting in 50 of 59 pairs, and wrongly said 'wets' in 9 and 'does not wet' in 0, while guessing that metals alone are wetted gets 50. No nitride, silica or passivated face was among these. The search can miss a form's lowest cluster, and the slab, its mesh or a sheet's cell can be too small. A search of twice the effort from another seed, on 25 random pairs whose surface mostly stays intact, ended over 0.1 eV lower for 8 of 129 structures and as much higher for 1 (by at most 1.2 eV, or 11% of that one's binding against free atoms). It found 6 forms that the first hadn't, and missed 3. With a denser mesh (and a metal one layer thicker) or a wider sheet, the binding per atom of 12 clusters of four against free atoms moved by at most 0.09 eV (2%). Heaped less flat moved by at most 0.11 eV (10% of its mean size), but for one case whose new search missed the lowest heap, by 2.0 eV."], "members": [{"member": "2 atoms", "note": "A reacted structure lies 0.8 eV lower in r²SCAN+rVV10. Its own record lists doubts.", "r²SCAN+rVV10": -0.09, "PBEsol": -0.21, "rev-vdW-DF2": -0.13, "HSE06+D3(BJ)": -0.09}, {"member": "3 atoms", "note": "Its flat form's atoms differ in height by 1.1 Å, so that form isn't a level layer. A reacted structure lies 1.5 eV lower in r²SCAN+rVV10. Its own record lists doubts.", "r²SCAN+rVV10": -0.34, "PBEsol": -0.55, "rev-vdW-DF2": -0.41}], "agreement": {"margin": 0.05, "all methods": {"on_each_member's_sign": {"agree": 2, "disagree": 0}, "on_each_pair's_order": {"agree": 1, "disagree": 0}}, "PBEsol against r²SCAN+rVV10": {"on_each_member's_sign": {"agree": 2, "disagree": 0}, "on_each_pair's_order": {"agree": 1, "disagree": 0}, "mean_difference": -0.165, "mean_absolute_difference_as_percent_of_the_mean_size": 76.7, "mean_absolute_difference_in_changes_between_members_as_percent_of_their_mean_size": 36.0}, "rev-vdW-DF2 against r²SCAN+rVV10": {"on_each_member's_sign": {"agree": 2, "disagree": 0}, "on_each_pair's_order": {"agree": 1, "disagree": 0}, "mean_difference": -0.055, "mean_absolute_difference_as_percent_of_the_mean_size": 25.6, "mean_absolute_difference_in_changes_between_members_as_percent_of_their_mean_size": 12.0}}}, {"quantity": "binding of the last atom, against a lone adatom, in eV", "methods_and_checks": ["Slab DFT in our DFT code, on the lowest flat and heaped clusters that a search with learned potentials and DFT found. Each semilocal method relaxed those, and any hybrid's or VASP's values are single points. A positive binding is a gain. One that breaks or much stretches a bond of the slab counts as reacted, and is used only where no other was found, or where most clusters react. A cluster is heaped if an atom sits on top of others, or stands over 1.2 Å above one and clearly further from the slab, so an upright one counts. Any other is called flat, and can be tilted, puckered or even three-dimensional. Either may be a saddle. This method missed our own marks against measurements. In r²SCAN+rVV10, dimers' binding on metals had a median error of 47% (0.09 eV; always guessing the measured median gives 34%), too strong in 6 of 14, with the right sign in 10 of 11 changes over 0.1 eV. Lone atoms' binding, nearly all on metals, had a median error of 26% (0.53 eV; always guessing the measured median gives 15%), too strong in 21 of 26, with the right sign in 48 of 62 changes over 0.1 eV. Whether the flat cluster of six is the lower gave the observed wetting in 50 of 59 pairs, and wrongly said 'wets' in 9 and 'does not wet' in 0, while guessing that metals alone are wetted gets 50. No nitride, silica or passivated face was among these. The search can miss a form's lowest cluster, and the slab, its mesh or a sheet's cell can be too small. A search of twice the effort from another seed, on 25 random pairs whose surface mostly stays intact, ended over 0.1 eV lower for 8 of 129 structures and as much higher for 1 (by at most 1.2 eV, or 11% of that one's binding against free atoms). It found 6 forms that the first hadn't, and missed 3. With a denser mesh (and a metal one layer thicker) or a wider sheet, the binding per atom of 12 clusters of four against free atoms moved by at most 0.09 eV (2%). Heaped less flat moved by at most 0.11 eV (10% of its mean size), but for one case whose new search missed the lowest heap, by 2.0 eV."], "members": [{"member": "2 atoms", "note": "A reacted structure lies 0.8 eV lower in r²SCAN+rVV10. Its own record lists doubts.", "r²SCAN+rVV10": 3.83, "PBEsol": 5.6, "rev-vdW-DF2": 5.22, "HSE06+D3(BJ)": 3.44}, {"member": "3 atoms", "note": "Its flat form's atoms differ in height by 1.1 Å, so that form isn't a level layer. A reacted structure lies 1.5 eV lower in r²SCAN+rVV10. Its own record lists doubts.", "r²SCAN+rVV10": 4.35, "PBEsol": 5.81, "rev-vdW-DF2": 5.45}, {"member": "4 atoms", "note": "Its flat form's atoms differ in height by 1.0 Å, so that form isn't a level layer. A reacted structure lies 1.5 eV lower in r²SCAN+rVV10. Its own record lists doubts.", "r²SCAN+rVV10": 5.14, "PBEsol": 6.1, "rev-vdW-DF2": 5.69}, {"member": "5 atoms", "note": "A reacted structure lies 1.5 eV lower in r²SCAN+rVV10. Its own record lists doubts.", "r²SCAN+rVV10": 5.83, "PBEsol": 6.74, "rev-vdW-DF2": 6.31}, {"member": "6 atoms", "note": "A reacted structure lies 1.8 eV lower in r²SCAN+rVV10. Its own record lists doubts.", "r²SCAN+rVV10": 5.68, "PBEsol": 6.79, "rev-vdW-DF2": 6.18}], "agreement": {"margin": 0.05, "all methods": {"on_each_member's_sign": {"agree": 5, "disagree": 0}, "on_each_pair's_order": {"agree": 9, "disagree": 0, "too_close_to_tell": 1}}, "PBEsol against r²SCAN+rVV10": {"on_each_member's_sign": {"agree": 5, "disagree": 0}, "on_each_pair's_order": {"agree": 9, "disagree": 0, "too_close_to_tell": 1}, "mean_difference": 1.24, "mean_absolute_difference_as_percent_of_the_mean_size": 25.0, "mean_absolute_difference_in_changes_between_members_as_percent_of_their_mean_size": 41.7}, "rev-vdW-DF2 against r²SCAN+rVV10": {"on_each_member's_sign": {"agree": 5, "disagree": 0}, "on_each_pair's_order": {"agree": 10, "disagree": 0}, "mean_difference": 0.804, "mean_absolute_difference_as_percent_of_the_mean_size": 16.2, "mean_absolute_difference_in_changes_between_members_as_percent_of_their_mean_size": 45.4}}}, {"quantity": "energy per atom over the bulk metal, in eV", "methods_and_checks": ["Slab DFT in our DFT code, on the lowest flat and heaped clusters that a search with learned potentials and DFT found. Each semilocal method relaxed those, and any hybrid's or VASP's values are single points. A positive binding is a gain. One that breaks or much stretches a bond of the slab counts as reacted, and is used only where no other was found, or where most clusters react. A cluster is heaped if an atom sits on top of others, or stands over 1.2 Å above one and clearly further from the slab, so an upright one counts. Any other is called flat, and can be tilted, puckered or even three-dimensional. Either may be a saddle. This method missed our own marks against measurements. In r²SCAN+rVV10, dimers' binding on metals had a median error of 47% (0.09 eV; always guessing the measured median gives 34%), too strong in 6 of 14, with the right sign in 10 of 11 changes over 0.1 eV. Lone atoms' binding, nearly all on metals, had a median error of 26% (0.53 eV; always guessing the measured median gives 15%), too strong in 21 of 26, with the right sign in 48 of 62 changes over 0.1 eV. Whether the flat cluster of six is the lower gave the observed wetting in 50 of 59 pairs, and wrongly said 'wets' in 9 and 'does not wet' in 0, while guessing that metals alone are wetted gets 50. No nitride, silica or passivated face was among these. The search can miss a form's lowest cluster, and the slab, its mesh or a sheet's cell can be too small. A search of twice the effort from another seed, on 25 random pairs whose surface mostly stays intact, ended over 0.1 eV lower for 8 of 129 structures and as much higher for 1 (by at most 1.2 eV, or 11% of that one's binding against free atoms). It found 6 forms that the first hadn't, and missed 3. With a denser mesh (and a metal one layer thicker) or a wider sheet, the binding per atom of 12 clusters of four against free atoms moved by at most 0.09 eV (2%). Heaped less flat moved by at most 0.11 eV (10% of its mean size), but for one case whose new search missed the lowest heap, by 2.0 eV."], "members": [{"member": "2 atoms", "note": "A reacted structure lies 0.8 eV lower in r²SCAN+rVV10. Its own record lists doubts.", "r²SCAN+rVV10": 6.11, "PBEsol": 6.12, "rev-vdW-DF2": 5.82}, {"member": "3 atoms", "note": "Its flat form's atoms differ in height by 1.1 Å, so that form isn't a level layer. A reacted structure lies 1.5 eV lower in r²SCAN+rVV10. Its own record lists doubts.", "r²SCAN+rVV10": 5.3, "PBEsol": 5.12, "rev-vdW-DF2": 4.88}, {"member": "4 atoms", "note": "Its flat form's atoms differ in height by 1.0 Å, so that form isn't a level layer. A reacted structure lies 1.5 eV lower in r²SCAN+rVV10. Its own record lists doubts.", "r²SCAN+rVV10": 4.69, "PBEsol": 4.54, "rev-vdW-DF2": 4.34}, {"member": "5 atoms", "note": "A reacted structure lies 1.5 eV lower in r²SCAN+rVV10. Its own record lists doubts.", "r²SCAN+rVV10": 4.19, "PBEsol": 4.07, "rev-vdW-DF2": 3.9}, {"member": "6 atoms", "note": "A reacted structure lies 1.8 eV lower in r²SCAN+rVV10. Its own record lists doubts.", "r²SCAN+rVV10": 3.89, "PBEsol": 3.75, "rev-vdW-DF2": 3.62}], "agreement": {"margin": 0.04, "all methods": {"on_each_member's_sign": {"agree": 5, "disagree": 0}, "on_each_pair's_order": {"agree": 10, "disagree": 0}}, "PBEsol against r²SCAN+rVV10": {"on_each_member's_sign": {"agree": 5, "disagree": 0}, "on_each_pair's_order": {"agree": 10, "disagree": 0}, "mean_difference": -0.116, "mean_absolute_difference_as_percent_of_the_mean_size": 2.5, "mean_absolute_difference_in_changes_between_members_as_percent_of_their_mean_size": 7.4}, "rev-vdW-DF2 against r²SCAN+rVV10": {"on_each_member's_sign": {"agree": 5, "disagree": 0}, "on_each_pair's_order": {"agree": 10, "disagree": 0}, "mean_difference": -0.324, "mean_absolute_difference_as_percent_of_the_mean_size": 6.7, "mean_absolute_difference_in_changes_between_members_as_percent_of_their_mean_size": 6.5}}}]}